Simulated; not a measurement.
{"reaction": "Pt(CH3)3Cp + F → Pt(CH2)(CH3)2Cp + HF", "what": "Abstraction in the gas: F takes H from C.", "abbreviations": {"Cp": "cyclopentadienyl, C5H5"}, "about": "One reaction of two uncharged molecules in the gas. The first is a precursor for atomic layer or chemical vapour deposition, a fragment of one or the product of its earlier exchanges, and the other a co-reactant, etchant, by-product or radical that it may meet. Such reactions run where doses overlap, and are only analogues of those on a surface. The reaction was listed by rule, so the same pair may react faster in another way, and its molecules may never have been made. Each is taken as a monomer, though some, such as BH3 and many of Al's, dimerise. Formulas show which atoms are joined, and no multiple bonds.", "method": {"program": "PySCF 2.15.1, in Gaussian basis sets with density fitting. Elements beyond Kr have scalar-relativistic core potentials, and lighter ones no relativity.", "search": "The learned potential OrbMol-v2 searched each molecule's shapes, conformers and spins. It sought the path from random guesses with the bonds half made, and by drawing the free molecules together, and followed each saddle down on both sides. Isomers of one complex are taken to interconvert freely.", "structures": "The lowest few forms of each molecule and the lowest path's saddles were relaxed in ωB97X-D3(BJ), in def2-TZVP with def2-SVP on C and H. So were that path's intermediates, and the reactants' complex and the deepest one where the potential binds them by over 34 kJ/mol, in one whole spin. That functional also gave the harmonic vibrations (by finite differences), the dipoles, the Mayer bond orders and the Hirshfeld charges, whose free atoms are spherical, spin-restricted Hartree–Fock ones.", "energies": "Single points on those structures in def2-TZVPD, with no counterpoise correction. ωB97M-V is the main method, and each molecule has the spin that is lowest in it. Open shells are unrestricted, and so is a singlet saddle, pair's complex or molecule with a partly filled d shell, where ωB97X-D3(BJ) finds that lower. Those states were tested for stability only in that functional, from which the others start. The d⁰ molecules of Cr, Ru and Os were tested too, unless a doubt says otherwise, but are taken as open shells only where all four functionals prefer that by 8 kJ/mol or more, since exact exchange favours it. Other singlet molecules are restricted and untested. r²SCAN has no exact exchange, and usually puts barriers too low. Spin–orbit coupling is left out, but for the levels of free O, OH and halogen atoms, which are from separate first-order PBE0 runs in our DFT code.", "thermal_terms": "Ideal gases at 1 bar, of rigid rotors with unscaled harmonic vibrations, each in one conformer. The entropy of modes under about 100 cm⁻¹ is damped by Grimme's formula. All the methods share these terms.", "rates": "Transition-state theory from the free reactants over each saddle, with Eckart's tunnelling. That is in series with their meeting, as hard spheres 5 Å across, and with the products' parting, by detailed balance with such a meeting (or for a single product, with its falling apart at kT/h). They're forward rates, in the limit of high pressure, with any complex in a steady state. An error of 10 kJ/mol changes one eightfold at 300 °C. The shared entropies' error can be tenfold too, and isn't in the spread."}, "known_errors": ["Against measurements on small molecules, ωB97M-V missed three of our five marks. Its reaction enthalpies are off by 7 kJ/mol on average (8%) in 27 cases with no transition metal, which passed, and by 20 (24%) in 14 with one, which missed. Its 16 rates of abstraction are off threefold on average, which passed. Its 12 other rates are off twentyfold, and their changes between like cases by 106%, which missed. The worst are its only two of transition metals: Ti(NMe2)4 with NH3 is ten million times too slow, for no known reason, and Fe(CO)4 with H2, which changes spin, 20,000 times too fast. Its 20 activation energies are off by 7 kJ/mol (42%), which missed. In that order CCSD(T), which lacks that Ti case, is off by 6%, 16%, elevenfold, eightfold and 21%. Four more cases have no calculated rate. Nearly all the rates are of silanes and germanes, and none is of Mo, W, Ru, Rh or Ir, nor of an exchange between centres, a silylation, an addition to an oxo or a transfer of O.", "In 47 random cases with a rate, most of them small, a separate search from other random starts gave one over ten times higher in 1 (2%), by 300,000 times, and over ten times lower in 2.", "DFT refines only the potential's lowest saddle for a stage, unless that fails. "], "molecules": {"Pt(CH3)3Cp": {"spin": "singlet", "reacting_bonds": ["C–H 1.10 Å, order 0.94"], "charges_e": ["Pt +0.49", "C -0.22"], "dipole_D": 1.34, "symmetry_number": 1}, "F": {"spin": "doublet", "dipole_D": 0.0, "symmetry_number": 1}, "Pt(CH2)(CH3)2Cp": {"spin": "doublet", "charges_e": ["Pt +0.50"], "dipole_D": 1.63, "symmetry_number": 1}, "HF": {"spin": "singlet", "reacting_bonds": ["F–H 0.93 Å, order 0.97"], "charges_e": ["F -0.22"], "dipole_D": 1.9, "symmetry_number": 1}}, "reaction_enthalpy_at_298_K_kJ_mol": {"ωB97M-V": -142.8, "PW6B95-D3(BJ)": -144.5, "PBE0-D3(BJ)": -146.2, "r²SCAN-D4": -159.9, "range": "17.1 kJ/mol, 12% of their mean size", "signs": "agree"}, "of_which_zero_point_kJ_mol": -12.5, "reaction_entropy_at_298_K_J_mol_K": 22.3, "ωB97M-V_reaction_free_energy_at_1_bar_kJ_mol": {"100 °C": -151.4, "200 °C": -154.2, "300 °C": -157.2, "400 °C": -160.3}, "paths": [{"whole_spin": "doublet", "tries": 88, "path": "The lowest found. A lower one may exist.", "stages": [{"no_barrier": "On the potential the free reactants can fall together into the products' complex with no barrier. ωB97X-D3(BJ) single points at 19 places on that approach, from +8 to -158 kJ/mol over those molecules in their lowest spins, show none over 4 kJ/mol, though one between two of them wouldn't show, and that functional and basis tend to bind more than ωB97M-V does."}], "lowest_complexes_found": [{"what": "the reactants' complex", "enthalpy_over_the_free_reactants_at_298_K_kJ_mol": {"ωB97M-V": -172.5, "PW6B95-D3(BJ)": -170.4, "PBE0-D3(BJ)": -171.3, "r²SCAN-D4": -207.6, "range": "37.2 kJ/mol, 21% of their mean size", "signs": "agree"}, "entropy_at_298_K_J_mol_K": -117.9, "parting": ["C–H 1.10 Å, order 0.95"], "forming": ["F–H 2.62 Å, order 0.00"], "other_bonds_between_the_two": ["Pt–F 2.03 Å, order 0.53"], "charge_on_the_first_reactants_atoms_e": 0.43, "spin_on_them": 1.0}, {"what": "the products' complex", "enthalpy_over_the_free_reactants_at_298_K_kJ_mol": {"ωB97M-V": -174.5, "PW6B95-D3(BJ)": -177.5, "PBE0-D3(BJ)": -181.4, "r²SCAN-D4": -197.1, "range": "22.6 kJ/mol, 12% of their mean size", "signs": "agree"}, "entropy_at_298_K_J_mol_K": -115.7, "parting": ["C–H 1.90 Å, order 0.18"], "forming": ["F–H 0.96 Å, order 0.87"], "charge_on_the_first_reactants_atoms_e": 0.26, "spin_on_them": 0.96}]}], "rates": {"no_saddle": "The methods enter only by the reaction's free energy, so their agreement says nothing of the rate's error.", "°C": [100, 200, 300, 400], "log10_rate_constant_cm3_per_molecule_and_s": {"hard spheres": [-9.3, -9.2, -9.2, -9.2]}, "ωB97M-V_log10_chance_per_collision": [0.0, 0.0, 0.0, 0.0], "ωB97M-V_limited_at_300_°C_by": "the reactants' meeting, so this is only a ceiling, and the need to line up can make the real rate far lower"}, "run_times": ["search over shapes, conformers and spins, with the learned potential OrbMol-v2, 3 runs (2 to 23 atoms): 12 to 211 s each on 4 vCPUs (AMD EPYC).", "ωB97X-D3(BJ) relaxations and vibrations, and single points in four functionals, in PySCF, 2 runs (22 to 23 atoms): 1,538 to 5,127 s each on 8 vCPUs (AMD EPYC).", "ωB97X-D3(BJ) relaxations and vibrations, and single points in four functionals, in PySCF, 2 runs (1 to 2 atoms): 7 to 10 s each on 4 vCPUs (AMD EPYC, Intel Xeon).", "search for a reaction's path, with the learned potential OrbMol-v2 (24 atoms): 1,027 s on 16 vCPUs (AMD EPYC).", "ωB97X-D3(BJ) single points along a path, in PySCF (24 atoms): 1,900 s on 8 vCPUs (Intel Xeon).", "ωB97X-D3(BJ) relaxation of a complex, its vibrations, and single points in four functionals, in PySCF, 2 runs (24 atoms): 3,076 to 3,217 s each on 8 vCPUs (Intel Xeon)."]}